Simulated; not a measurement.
{"formula": "Sn6GeF16", "space_group": "C2/c", "property": "orbital make-up of the electronic states", "method": {"name": "r²SCAN+rVV10, with Löwdin's projections of the states", "program": "our DFT code", "known_error": "In our tests on 61 crystals, our DFT code and VASP agreed within 0.05 eV on a centre and 1 point on a share nine times in ten, but another choice of orbitals often changes a share by 10 to 60% of itself, and typically moves a centre by 0.1 eV, or by 0.3 for an early metal's d and 0.7 for a metal's p."}, "notes": ["Our DFT code projects the states on free atoms' orbitals, made orthogonal by Löwdin's method, and our own script averages over energy, so counts and shares are approximate.", "A shell's centre is the mean energy of the middle 80% of its filled states, over all its element's atoms, and its marks are the means around their 10% and 90% points. Its count includes its share of the bonds, so a formally empty shell has one too.", "What a shell has below the lowest energy that is counted, as in the 2s bands of N, O and F, is left out, so its count can be short.", "Energies are from the valence-band top, and states are counted down to −12 eV, or −17 for Sn 5s and Ge 4s. A shell may have gaps between its marks, so its centre is a mean and needn't be a level. Weight in a distant band can pull a mark far out, and the centre too.", "The shares of the highest filled and the lowest empty state are means over any states that are degenerate with them. Those within 0.3 eV can differ, since a flatter band nearby can outweigh that state.", "The rest of the states lies in shells that aren't named, such as most elements' outer s, or in no orbital, as between the atoms.", "These states are calculated without spin–orbit coupling, which would split Sn 5p.", "The remaining notes are on the crystal's structure and ground state.", "The gap of a halide in r²SCAN+rVV10 is typically 25 to 35% too narrow, by our tests."], "structure": {"cell": {"a": 17.626, "b": 7.593, "c": 10.849, "beta": 91.09}, "sites": [["Sn", "8f", 0.0682, 0.166, 0.3933], ["Sn", "8f", 0.1414, 0.3946, 0.0285], ["Sn", "8f", 0.2082, 0.0908, 0.6791], ["Ge", "4e", 0, 0.6727, 0.25], ["F", "8f", 0.0424, 0.3287, 0.5997], ["F", "8f", 0.0659, 0.1591, 0.8004], ["F", "8f", 0.0666, 0.4935, 0.7988], ["F", "8f", 0.1308, 0.0031, 0.5095], ["F", "8f", 0.1487, 0.1372, 0.2506], ["F", "8f", 0.1583, 0.3413, 0.4528], ["F", "8f", 0.2198, 0.4924, 0.1567], ["F", "8f", 0.2336, 0.368, 0.904]], "relaxed_in": "r²SCAN+rVV10", "starting_structure": "a guess, made by putting other elements into another crystal's structure, and relaxing or resizing it with learned potentials"}, "values": {"filled_shells": {"Sn 5s": {"electrons_per_atom": 1.7, "centre_eV": -3.04, "lower_mark_eV": -7.5, "upper_mark_eV": -0.3}, "Sn 5p": {"electrons_per_atom": 0.8, "centre_eV": -3.48, "lower_mark_eV": -5.8, "upper_mark_eV": -0.4}, "Ge 4s": {"electrons_per_atom": 0.5, "centre_eV": -9.16, "lower_mark_eV": -9.2, "upper_mark_eV": -8.5}, "Ge 4p": {"electrons_per_atom": 0.7, "centre_eV": -6.23, "lower_mark_eV": -6.9, "upper_mark_eV": -4.5}, "F 2p": {"electrons_per_atom": 5.6, "centre_eV": -4.16, "lower_mark_eV": -6.5, "upper_mark_eV": -2.8}}, "shares_within_0.3_eV_of_the_valence_band_top_percent": {"Sn 5s": 52, "F 2p": 31, "Sn 5p": 15, "the rest": 1}, "shares_within_0.3_eV_of_the_conduction_band_bottom_percent": {"Sn 5p": 67, "F 2p": 11, "Ge 4s": 8, "Sn 5s": 2, "the rest": 11}, "shares_of_the_highest_filled_state_percent": {"Sn 5s": 54, "F 2p": 29, "Sn 5p": 16, "the rest": 1}, "shares_of_the_lowest_empty_state_percent": {"Sn 5p": 67, "F 2p": 12, "Ge 4s": 8, "Sn 5s": 1, "the rest": 11}}, "ground_state": {"method": "r²SCAN+rVV10", "program": "our DFT code", "energy_above_hull_meV_per_atom": 0, "magnetic_order": "none"}, "run_times": {"this_property": ["Our DFT code, r²SCAN+rVV10 single point with density of states (46 atoms, 48 k-points, 320-point k-mesh for the density of states): 6.2 min on 16 vCPUs (AMD EPYC)."]}}